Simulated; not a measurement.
{"material": "C2/c Bi₂Se₃O₁₀(11-1) on P4₂/mnm TiO₂(100)", "family": "junctions of semiconductors and insulators", "design": {"substrate": "TiO2", "film": "Bi2Se3O10", "fit": 1}, "method": "One abrupt interface between two stoichiometric slabs in vacuum, at 0 K, with the film strained to the substrate. Indices are on the axes of each space group's standard setting. Each crystal was relaxed beforehand in r²SCAN+rVV10 in VASP. The learned potential PET-MAD ranked its faces and endings, and with D3 chose the arrangement, and but for magnetic metals and some other magnets set the film's thinning and inner displacements and each slab's far face, which DFT holds as they are. r²SCAN+rVV10 in our DFT code (PAW, 480 eV, dipole correction) relaxed up to 6 Å on each side of the interface, and the same atoms of each slab alone, for up to three pairs of endings. The values are those of the pair with the highest work of separation less the cost of its two cuts, which is the potential's less what the bare slabs gain in DFT. Band edges are those of the unstrained bulk crystals in HSE06, plus any spin–orbit shift, lined up by the atoms' potentials in each slab's middle, and followed to the interface along any field there. The spin–orbit shifts of Bi₂Se₃O₁₀ are HSE06's own, on that build. They're how far the whole zone's edges move, against the mean potential, when the coupling is turned on.", "check_against_measurements": {"summary": "The valence offsets were compared with published measurements on 103 pairs, whatever face was measured, and the conduction offsets on 40, many of them derived from measured gaps. They were 0.91 and 0.93 eV off (root mean square). Half of the valence offsets were within 0.38 eV, but 19 missed by over 1 eV, and the worst by 3.9 eV. Sorted afterwards, those with a face that is said to be made neutral by a partly filled plane, or with a warning of a field, did no better than predicting no change, and those with a gap of over 6 eV were about 1.2 eV off. The work and the dipole are unchecked. About a fifth of the library was added after this comparison: most of its magnets, ordered alloys and semimetals, every crystal of over 24 atoms, and those with Pr, Nd or a noble gas.", "properties": {"valence offset": {"bar": "missed, with a mean error in a change of 0.92 eV, against a bar of 0.35 and 1.76 for predicting no change", "least_change_taken_as_resolved": "0.95 eV"}, "conduction offset": {"bar": "missed, with a mean error in a change of 0.70 eV, against a bar of 0.35 and 1.42 for predicting no change", "least_change_taken_as_resolved": "0.95 eV"}}}, "known_limit": "Our DFT code often warns that a k-mesh, which is shifted off Γ, lacks the crystal's symmetry. For 107 bulk crystals with that warning, the HSE06 gaps were within 0.1 eV of VASP's. Its effect on the slabs is untested.", "warnings": ["Only those faces of Bi₂Se₃O₁₀ that have small cells were tried, so it may have one of lower energy.", "Nothing tests how far the two crystals would react in time, or whether this interface could be grown. Other faces, endings or oxygen contents can give very different values."], "caution": "Some of these results are doubtful; see the notes after them.", "substrate": {"formula": "TiO2", "space_group": "P4_2/mnm", "lattice_lengths_A": [4.587, 4.587, 2.957], "face": "(100)", "cells_in_the_ending": 1, "outer_planes_before_relaxing": "O, Ti at 0.9 Å, O at 1.8 Å, O at 2.3 Å", "on_the_relaxed_bare_face": "each element's outermost atom lies at a depth of 0.0 Å for O and 1.0 Å for Ti", "hse06_gap_eV": 3.37, "r2scan_rvv10_gap_without_spin_orbit_coupling_eV": 2.21, "spin_orbit_coupling_included": false, "bare_ionisation_energy_eV": 8.38, "bare_electron_affinity_eV": 5.01}, "film": {"formula": "Bi2Se3O10", "space_group": "C2/c", "lattice_lengths_A": [15.754, 7.417, 8.029], "face": "(11-1)", "cells_in_the_ending": 1, "outer_planes_before_relaxing": "O, BiSeO at 1.4 Å, SeO₃ at 2.0 Å, O₃ at 2.4 Å", "on_the_relaxed_bare_face": "each element's outermost atom lies at a depth of 0.0 Å for O, 1.3 Å for Se and 1.5 Å for Bi", "note": "The lattice lengths are the unstrained crystal's, and the bare levels the strained film's.", "hse06_gap_eV": 4.45, "r2scan_rvv10_gap_without_spin_orbit_coupling_eV": 3.95, "spin_orbit_coupling_included": true, "bare_ionisation_energy_eV": 7.93, "bare_electron_affinity_eV": 3.48}, "fit": "1 cell of Bi₂Se₃O₁₀(11-1) on 6 of TiO₂(100), with [1-10] along [001], in 81.4 Å² and 264 atoms; the film is strained by +2.3% and −0.2% in the plane and +0.1% along its normal", "values": {"valence_offset_eV": 0.33, "conduction_offset_eV": 1.4, "work_of_separation_J_per_m2": null, "shortest_distance_across_A": 2.02, "interface_dipole_eV": null, "alignment": "staggered (type II), with the lower conduction edge in TiO₂ and the higher valence edge in Bi₂Se₃O₁₀"}, "standard_errors": {"work_of_separation_J_per_m2": null, "valence_offset_eV": 0.51, "conduction_offset_eV": 0.51, "interface_dipole_eV": null, "shortest_distance_across_A": 0.02}, "definitions": {"valence_offset_eV": "The film's valence edge less the substrate's.", "conduction_offset_eV": "The film's conduction edge less the substrate's.", "work_of_separation_J_per_m2": "The energy to part the interface into two relaxed slabs, with the film still strained.", "shortest_distance_across_A": "The shortest distance between an atom of the substrate and one of the film.", "interface_dipole_eV": "How far joining raises the film's levels against the substrate's, from where a common vacuum level puts them.", "standard_errors": "Rough allowances for tied endings, a field in a slab, charge in r²SCAN's bands or a semimetal's gap on the k-mesh. They aren't statistical, and leave out the method's own error."}, "search": ["TiO₂ ends, before relaxing and in one cell of its face, in O, Ti at 0.9 Å, O at 1.8 Å, O at 2.3 Å", "Bi₂Se₃O₁₀ ends, before relaxing and in one cell of its face, in O, BiSeO at 1.4 Å, SeO₃ at 2.0 Å, O₃ at 2.4 Å"], "other_endings": null, "bonding": "shortest distance across 2.02 Å (O–Ti, the film's atom first); contacts within 1.17 times their covalent radii and 0.7 Å of both atoms' shortest: O–Ti 2.5 per nm² at 2.02–2.04 Å, Bi–O 1.2 per nm² at 2.37 Å", "structure": {"cell_A": [[-8.872, 0.0, 0.0], [-2.957, -9.175, 0.0], [0.0, 0.0, 56.0]], "symbols": "O Ti O O Ti O O Ti O O Ti O O Ti O O Ti O O Ti O O Ti O O Ti O O Ti O O Ti O O Ti O O Ti O O Ti O O Ti O O Ti O O Ti O O Ti O O Ti O O Ti O O Ti O O Ti O O Ti O O Ti O O Ti O O Ti O O Ti O O Ti O O Ti O O Ti O O Ti O O Ti O O Ti O O Ti O O Ti O O Ti O O Ti O O Ti O O Ti O O Ti O O Ti O O Ti O O Ti O O Ti O O Ti O O Ti O O Ti O O Ti O O O Bi Se O O O Se O O O Bi O Se O O Se O Bi O O O Se O O O O Se Bi O O Bi Se O O O O Se O O O Bi O Se O O Se O Bi O O O Se O O O O Se Bi O O Bi Se O O O O Se O O O Bi O Se O O Se O Bi O O O Se O O O O Se Bi O O Bi Se O O O O Se O O O Bi O Se O O Se O Bi O O O Se O O O Se Bi O O", "substrate_atoms": 144, "positions_from_the_learned_potential_A": [[-8.87, -2.87, 7.24], [-7.4, -2.38, 8.22], [-8.87, -1.17, 9.0], [-7.39, -3.58, 9.58], [-8.88, -4.62, 10.46], [-7.39, -0.85, 11.35], [-8.87, -3.14, 11.87], [-7.39, -2.29, 12.77], [-8.87, -1.4, 13.67], [-7.39, -3.69, 14.17], [-8.87, -4.59, 15.07], [-7.39, -0.9, 15.96], [-8.87, -3.19, 16.46], [-7.39, -2.29, 17.36], [-8.87, -1.4, 18.26], [-7.39, -3.69, 18.75], [-8.87, -4.59, 19.65], [-7.39, -0.86, 20.53], [-8.91, -3.14, 21.04], [-7.44, -2.36, 21.87], [-8.83, -1.3, 22.79], [-7.44, -3.53, 23.35], [-8.88, -4.6, 24.23], [-7.27, -0.79, 25.08], [-5.92, -2.87, 7.24], [-4.44, -2.38, 8.22], [-5.91, -1.17, 9.0], [-4.44, -3.58, 9.58], [-5.92, -4.62, 10.46], [-4.44, -0.85, 11.35], [-5.91, -3.14, 11.87], [-4.44, -2.29, 12.77], [-5.91, -1.4, 13.67], [-4.44, -3.69, 14.17], [-5.91, -4.59, 15.07], [-4.44, -0.9, 15.96], [-5.91, -3.19, 16.46], [-4.44, -2.29, 17.36], [-5.91, -1.4, 18.26], [-4.44, -3.69, 18.75], [-5.91, -4.59, 19.65], [-4.44, -0.86, 20.54], [-5.9, -3.18, 21.04], [-4.38, -2.33, 21.89], [-5.91, -1.34, 22.72], [-4.46, -3.48, 23.43], [-5.93, -4.63, 24.18], [-4.52, -0.62, 25.19], [-8.87, -7.46, 7.24], [-7.4, -6.96, 8.22], [-8.87, -5.76, 9.0], [-7.39, -8.17, 9.58], [-5.92, -0.03, 10.46], [-7.39, -5.44, 11.35], [-8.87, -7.72, 11.87], [-7.39, -6.88, 12.77], [-8.87, -5.98, 13.67], [-7.39, -8.28, 14.17], [-5.91, 0.0, 15.07], [-7.39, -5.49, 15.96], [-8.87, -7.78, 16.46], [-7.39, -6.88, 17.36], [-8.87, -5.98, 18.26], [-7.39, -8.28, 18.75], [-5.91, 0.0, 19.65], [-7.41, -5.43, 20.58], [-8.88, -7.72, 21.1], [-7.38, -6.91, 21.96], [-8.89, -5.9, 22.96], [-7.37, -8.11, 23.38], [-5.89, -0.1, 23.99], [-7.4, -4.97, 25.27], [-2.96, -2.87, 7.24], [-1.48, -2.38, 8.22], [-2.95, -1.17, 9.0], [-1.48, -3.58, 9.58], [-2.97, -4.62, 10.46], [-1.48, -0.85, 11.35], [-2.96, -3.14, 11.87], [-1.48, -2.29, 12.77], [-2.96, -1.4, 13.67], [-1.48, -3.69, 14.17], [-2.96, -4.59, 15.07], [-1.48, -0.9, 15.96], [-2.96, -3.19, 16.46], [-1.48, -2.29, 17.36], [-2.96, -1.4, 18.26], [-1.48, -3.69, 18.75], [-2.96, -4.59, 19.65], [-1.48, -0.83, 20.56], [-2.93, -3.15, 21.07], [-1.48, -2.21, 22.07], [-2.99, -1.3, 22.83], [-1.47, -3.51, 23.42], [-3.03, -4.61, 24.2], [-1.44, -0.91, 25.01], [-5.92, -7.46, 7.24], [-4.44, -6.96, 8.22], [-5.91, -5.76, 9.0], [-4.44, -8.17, 9.58], [-2.97, -0.03, 10.46], [-4.44, -5.44, 11.35], [-5.91, -7.72, 11.87], [-4.44, -6.88, 12.77], [-5.91, -5.98, 13.67], [-4.44, -8.28, 14.17], [-2.96, 0.0, 15.07], [-4.44, -5.49, 15.96], [-5.91, -7.78, 16.46], [-4.44, -6.88, 17.36], [-5.91, -5.98, 18.26], [-4.44, -8.28, 18.75], [-2.96, 0.0, 19.65], [-4.43, -5.44, 20.57], [-5.92, -7.72, 21.08], [-4.43, -6.96, 22.02], [-5.92, -5.91, 22.88], [-4.43, -8.16, 23.39], [-2.91, -0.06, 24.36], [-4.47, -5.17, 25.17], [-2.96, -7.46, 7.24], [-10.35, -6.96, 8.22], [-2.95, -5.76, 9.0], [-10.35, -8.17, 9.58], [-8.88, -0.03, 10.46], [-10.35, -5.44, 11.35], [-2.96, -7.72, 11.87], [-10.35, -6.88, 12.77], [-2.96, -5.98, 13.67], [-10.35, -8.28, 14.17], [0.0, 0.0, 15.07], [-10.35, -5.49, 15.96], [-2.96, -7.78, 16.46], [-10.35, -6.88, 17.36], [-2.96, -5.98, 18.26], [-10.35, -8.28, 18.75], [0.0, 0.0, 19.65], [-10.35, -5.45, 20.58], [-2.94, -7.73, 21.09], [-10.36, -6.89, 21.97], [-2.95, -5.9, 22.91], [-10.33, -8.12, 23.41], [-8.8, -0.11, 24.33], [-10.44, -4.92, 25.43], [-9.64, -9.06, 48.76], [-1.08, -2.11, 47.34], [-4.04, -8.83, 47.1], [-6.38, -0.2, 47.21], [-5.76, -1.72, 46.9], [-5.39, -6.97, 46.96], [-7.84, -0.3, 46.35], [-2.65, -2.35, 46.73], [-6.04, -4.48, 46.68], [-8.41, -8.22, 46.5], [-2.83, -0.69, 46.21], [-7.59, -3.1, 46.15], [-8.73, -5.07, 45.97], [-5.2, -5.72, 45.83], [-2.39, -3.25, 45.32], [-3.82, -8.1, 45.1], [-9.82, -5.59, 44.81], [-6.3, -6.18, 44.59], [-7.29, -8.16, 44.41], [-0.55, -1.43, 44.18], [-6.65, -3.14, 44.14], [-9.03, -6.87, 44.0], [-3.43, -8.98, 43.68], [-4.26, -1.86, 43.81], [-9.5, -4.42, 43.55], [-6.46, -0.48, 43.5], [-3.57, -4.93, 43.34], [-5.8, -1.96, 43.27], [-2.08, -2.79, 43.14], [-5.03, -8.85, 42.99], [-7.39, -7.8, 42.07], [-7.44, -4.67, 41.9], [-3.7, -5.48, 41.8], [-5.93, -2.55, 41.74], [-3.1, -7.0, 41.55], [-8.97, -3.08, 41.38], [-5.27, -5.67, 41.3], [-8.96, -7.69, 41.3], [-0.42, -0.55, 41.12], [-2.95, -4.3, 40.92], [-8.92, -6.04, 40.84], [-5.14, -8.41, 40.78], [-3.12, -1.32, 40.69], [-8.52, -1.79, 40.26], [-8.55, -8.55, 39.88], [-7.09, -4.13, 39.77], [-4.14, -1.71, 39.39], [-9.55, -2.19, 38.96], [-1.62, -4.28, 38.87], [-6.71, -6.64, 38.81], [-3.8, -8.39, 38.73], [-3.37, -2.96, 38.52], [-6.67, -4.99, 38.36], [-10.35, -7.01, 38.36], [-3.7, -0.43, 38.26], [-3.65, -5.69, 38.11], [-6.72, -0.97, 37.92], [-3.04, -7.21, 37.86], [-8.18, -8.02, 37.75], [-8.23, -4.88, 37.58], [-1.67, -3.85, 36.64], [-1.72, -0.71, 36.47], [-6.85, -1.53, 36.37], [-3.16, -7.77, 36.31], [-6.25, -3.05, 36.12], [-6.2, -8.3, 35.95], [-8.42, -1.72, 35.87], [-3.24, -3.74, 35.87], [-6.53, -5.77, 35.69], [-6.1, -0.35, 35.49], [-3.19, -2.09, 35.41], [-8.29, -4.45, 35.35], [-9.22, -6.54, 35.26], [-5.76, -7.02, 34.83], [-2.83, -4.6, 34.45], [-1.37, -0.18, 34.34], [-10.25, -6.93, 33.96], [-6.78, -7.41, 33.53], [-4.77, -0.32, 33.44], [-0.99, -2.69, 33.38], [-6.95, -4.44, 33.3], [-9.48, -8.18, 33.09], [-0.94, -1.03, 32.93], [-4.63, -3.06, 32.93], [-9.81, -5.65, 32.83], [-6.8, -1.73, 32.68], [-3.96, -6.19, 32.49], [-6.19, -3.25, 32.43], [-2.46, -4.06, 32.32], [-2.51, -0.92, 32.15], [-7.93, -9.17, 31.19], [-7.92, -5.96, 31.08], [-4.11, -6.65, 30.9], [-6.31, -3.79, 30.89], [-3.55, -8.19, 30.66], [-9.29, -4.22, 30.66], [-5.69, -6.76, 30.45], [-9.61, -8.93, 30.68], [-0.68, -1.7, 30.13], [-3.24, -5.51, 30.08], [-9.45, -7.33, 30.11], [-2.53, -0.49, 29.87], [-3.29, -2.71, 29.99], [-8.77, -3.05, 29.47], [-6.67, -0.62, 29.22], [-7.77, -5.49, 28.9], [-4.36, -3.06, 28.71], [-9.74, -3.46, 28.12], [-1.92, -5.34, 27.67], [-7.1, -8.04, 28.31], [-1.29, -0.14, 27.78], [-3.49, -3.87, 27.5], [-7.26, -6.45, 27.6], [-2.93, -7.94, 25.87], [-4.18, -1.47, 28.03], [-4.2, -6.62, 27.76], [-4.28, -7.97, 26.86], [-5.71, -0.08, 27.32], [-8.77, -6.84, 26.87], [-5.63, -7.9, 25.87]], "relaxed_positions_A": [[-8.87, -2.87, 7.24], [-7.4, -2.38, 8.22], [-8.87, -1.17, 9.0], [-7.39, -3.58, 9.58], [-8.88, -4.62, 10.46], [-7.39, -0.85, 11.35], [-8.87, -3.14, 11.87], [-7.39, -2.29, 12.77], [-8.87, -1.4, 13.67], [-7.39, -3.69, 14.17], [-8.87, -4.59, 15.07], [-7.39, -0.9, 15.96], [-8.87, -3.19, 16.46], [-7.39, -2.29, 17.36], [-8.87, -1.4, 18.26], [-7.39, -3.69, 18.75], [-8.87, -4.59, 19.65], [-7.39, -0.87, 20.52], [-8.91, -3.15, 21.04], [-7.44, -2.37, 21.88], [-8.83, -1.31, 22.78], [-7.44, -3.54, 23.35], [-8.89, -4.61, 24.24], [-7.27, -0.8, 25.07], [-5.92, -2.87, 7.24], [-4.44, -2.38, 8.22], [-5.91, -1.17, 9.0], [-4.44, -3.58, 9.58], [-5.92, -4.62, 10.46], [-4.44, -0.85, 11.35], [-5.91, -3.14, 11.87], [-4.44, -2.29, 12.77], [-5.91, -1.4, 13.67], [-4.44, -3.69, 14.17], [-5.91, -4.59, 15.07], [-4.44, -0.9, 15.96], [-5.91, -3.19, 16.46], [-4.44, -2.29, 17.36], [-5.91, -1.4, 18.26], [-4.44, -3.69, 18.75], [-5.91, -4.59, 19.65], [-4.44, -0.87, 20.53], [-5.9, -3.19, 21.04], [-4.39, -2.34, 21.9], [-5.91, -1.34, 22.72], [-4.46, -3.5, 23.43], [-5.93, -4.64, 24.18], [-4.52, -0.63, 25.17], [-8.87, -7.46, 7.24], [-7.4, -6.96, 8.22], [-8.87, -5.76, 9.0], [-7.39, -8.17, 9.58], [-5.92, -0.03, 10.46], [-7.39, -5.44, 11.35], [-8.87, -7.72, 11.87], [-7.39, -6.88, 12.77], [-8.87, -5.98, 13.67], [-7.39, -8.28, 14.17], [-5.91, 0.0, 15.07], [-7.39, -5.49, 15.96], [-8.87, -7.78, 16.46], [-7.39, -6.88, 17.36], [-8.87, -5.98, 18.26], [-7.39, -8.28, 18.75], [-5.91, 0.0, 19.65], [-7.41, -5.44, 20.58], [-8.88, -7.73, 21.09], [-7.39, -6.91, 21.96], [-8.89, -5.9, 22.96], [-7.37, -8.12, 23.37], [-5.9, -0.1, 23.99], [-7.41, -4.97, 25.27], [-2.96, -2.87, 7.24], [-1.48, -2.38, 8.22], [-2.95, -1.17, 9.0], [-1.48, -3.58, 9.58], [-2.97, -4.62, 10.46], [-1.48, -0.85, 11.35], [-2.96, -3.14, 11.87], [-1.48, -2.29, 12.77], [-2.96, -1.4, 13.67], [-1.48, -3.69, 14.17], [-2.96, -4.59, 15.07], [-1.48, -0.9, 15.96], [-2.96, -3.19, 16.46], [-1.48, -2.29, 17.36], [-2.96, -1.4, 18.26], [-1.48, -3.69, 18.75], [-2.96, -4.59, 19.65], [-1.48, -0.84, 20.56], [-2.93, -3.16, 21.06], [-1.48, -2.21, 22.07], [-3.0, -1.31, 22.82], [-1.48, -3.53, 23.41], [-3.03, -4.62, 24.21], [-1.45, -0.92, 25.0], [-5.92, -7.46, 7.24], [-4.44, -6.96, 8.22], [-5.91, -5.76, 9.0], [-4.44, -8.17, 9.58], [-2.97, -0.03, 10.46], [-4.44, -5.44, 11.35], [-5.91, -7.72, 11.87], [-4.44, -6.88, 12.77], [-5.91, -5.98, 13.67], [-4.44, -8.28, 14.17], [-2.96, 0.0, 15.07], [-4.44, -5.49, 15.96], [-5.91, -7.78, 16.46], [-4.44, -6.88, 17.36], [-5.91, -5.98, 18.26], [-4.44, -8.28, 18.75], [-2.96, 0.0, 19.65], [-4.43, -5.45, 20.56], [-5.93, -7.73, 21.07], [-4.43, -6.96, 22.01], [-5.92, -5.91, 22.87], [-4.43, -8.18, 23.37], [-2.92, -0.06, 24.36], [-4.47, -5.2, 25.17], [-2.96, -7.46, 7.24], [-10.35, -6.96, 8.22], [-2.95, -5.76, 9.0], [-10.35, -8.17, 9.58], [-8.88, -0.03, 10.46], [-10.35, -5.44, 11.35], [-2.96, -7.72, 11.87], [-10.35, -6.88, 12.77], [-2.96, -5.98, 13.67], [-10.35, -8.28, 14.17], [0.0, 0.0, 15.07], [-10.35, -5.49, 15.96], [-2.96, -7.78, 16.46], [-10.35, -6.88, 17.36], [-2.96, -5.98, 18.26], [-10.35, -8.28, 18.75], [0.0, 0.0, 19.65], [-10.34, -5.46, 20.57], [-2.94, -7.73, 21.09], [-10.36, -6.89, 21.97], [-2.96, -5.9, 22.9], [-10.33, -8.13, 23.4], [-8.8, -0.11, 24.33], [-10.45, -4.93, 25.43], [-9.62, -9.05, 48.75], [-1.05, -2.1, 47.33], [-4.02, -8.82, 47.09], [-6.36, -0.19, 47.21], [-5.74, -1.71, 46.9], [-5.37, -6.96, 46.95], [-7.82, -0.28, 46.35], [-2.63, -2.34, 46.72], [-6.02, -4.47, 46.67], [-8.38, -8.2, 46.49], [-2.8, -0.68, 46.2], [-7.57, -3.09, 46.15], [-8.71, -5.05, 45.97], [-5.18, -5.71, 45.83], [-2.37, -3.24, 45.31], [-3.8, -8.09, 45.09], [-9.8, -5.58, 44.8], [-6.28, -6.17, 44.58], [-7.27, -8.15, 44.41], [-0.53, -1.42, 44.18], [-6.63, -3.13, 44.13], [-9.01, -6.86, 44.0], [-3.4, -8.97, 43.67], [-4.24, -1.84, 43.81], [-9.48, -4.41, 43.55], [-6.43, -0.47, 43.5], [-3.55, -4.92, 43.33], [-5.78, -1.95, 43.26], [-2.06, -2.78, 43.13], [-5.01, -8.84, 42.98], [-7.37, -7.79, 42.06], [-7.42, -4.66, 41.9], [-3.68, -5.47, 41.79], [-5.9, -2.53, 41.73], [-3.08, -6.99, 41.54], [-8.94, -3.06, 41.38], [-5.25, -5.66, 41.3], [-8.94, -7.68, 41.29], [-0.4, -0.53, 41.12], [-2.93, -4.29, 40.92], [-8.89, -6.03, 40.83], [-5.11, -8.39, 40.78], [-3.09, -1.31, 40.68], [-8.5, -1.78, 40.26], [-8.53, -8.54, 39.88], [-7.06, -4.12, 39.77], [-4.12, -1.7, 39.38], [-9.52, -2.17, 38.95], [-1.59, -4.26, 38.87], [-6.69, -6.63, 38.81], [-3.78, -8.38, 38.73], [-3.35, -2.95, 38.52], [-6.64, -4.98, 38.36], [-10.33, -7.0, 38.36], [-3.68, -0.42, 38.26], [-3.62, -5.68, 38.1], [-6.7, -0.96, 37.91], [-3.02, -7.19, 37.85], [-8.16, -8.01, 37.75], [-8.21, -4.86, 37.58], [-1.65, -3.84, 36.63], [-1.7, -0.7, 36.47], [-6.83, -1.52, 36.36], [-3.14, -7.76, 36.3], [-6.23, -3.04, 36.11], [-6.18, -8.28, 35.95], [-8.4, -1.7, 35.87], [-3.22, -3.73, 35.86], [-6.51, -5.75, 35.69], [-6.08, -0.34, 35.49], [-3.17, -2.07, 35.4], [-8.26, -4.44, 35.35], [-9.2, -6.53, 35.25], [-5.73, -7.0, 34.83], [-2.81, -4.58, 34.45], [-1.34, -0.16, 34.34], [-10.23, -6.92, 33.95], [-6.76, -7.39, 33.52], [-4.74, -0.31, 33.44], [-0.97, -2.67, 33.38], [-6.93, -4.42, 33.3], [-9.46, -8.17, 33.09], [-0.92, -1.02, 32.93], [-4.6, -3.05, 32.93], [-9.78, -5.64, 32.83], [-6.77, -1.72, 32.67], [-3.93, -6.18, 32.48], [-6.17, -3.24, 32.42], [-2.44, -4.05, 32.32], [-2.49, -0.91, 32.15], [-7.91, -9.16, 31.18], [-7.9, -5.93, 31.1], [-4.09, -6.65, 30.9], [-6.29, -3.78, 30.88], [-3.53, -8.18, 30.65], [-9.28, -4.19, 30.67], [-5.67, -6.75, 30.44], [-9.59, -8.9, 30.69], [-0.65, -1.67, 30.13], [-3.21, -5.51, 30.07], [-9.44, -7.3, 30.12], [-2.5, -0.47, 29.89], [-3.3, -2.69, 29.98], [-8.77, -3.03, 29.46], [-6.64, -0.6, 29.22], [-7.74, -5.46, 28.92], [-4.37, -3.0, 28.7], [-9.77, -3.46, 28.15], [-1.97, -5.33, 27.73], [-7.09, -8.02, 28.31], [-1.3, -0.14, 27.76], [-3.53, -3.87, 27.5], [-7.27, -6.43, 27.6], [-2.94, -7.93, 25.86], [-4.14, -1.44, 27.98], [-4.22, -6.62, 27.75], [-4.29, -7.97, 26.85], [-5.7, -0.04, 27.35], [-8.79, -6.81, 26.9], [-5.65, -7.9, 25.86]], "largest_force_eV_per_A": 0.165}, "notes_on_the_results": {"warnings": ["The joined cell has rearranged, moving an atom of O in Bi₂Se₃O₁₀ by 2.4 Å, and another search could end elsewhere.", "The comparison with measurements had no search of the whole zone, and took every spin–orbit shift from r²SCAN, so it doesn't test how the edges of Bi₂Se₃O₁₀ are found here.", "Another pair of endings ties with the first, in this ranking or in the potential's alone, so its values could have come first."], "why_null": "Values of work_of_separation_J_per_m2, interface_dipole_eV and other_endings that aren't known to be sound are left out."}, "run_times": ["structure search with the learned potential PET-MAD and D3 (264 atoms): 992 s on 16 vCPUs (Intel Xeon).", "r²SCAN+rVV10 potentials and edges of a bulk crystal in our DFT code, 2 runs (6 to 30 atoms): 4 to 12 s each on 16 vCPUs (AMD EPYC).", "HSE06 band edges of a bulk crystal in our DFT code (6 atoms): 6 s on 16 vCPUs (AMD EPYC).", "HSE06 band edges of a bulk crystal in our DFT code (30 atoms): 10 s on 60 vCPUs (AMD EPYC).", "r²SCAN+rVV10 relaxation of a slab in our DFT code, 5 runs (120 to 264 atoms): 81 to 1,599 s each on 16 vCPUs (AMD EPYC, Intel Xeon).", "r²SCAN+rVV10 single point of a slab in our DFT code, 5 runs (120 to 264 atoms): 40 to 780 s each on 16 vCPUs (AMD EPYC, Intel Xeon).", "HSE06 band edges of TiO₂, at listed points and over the zone, in our DFT code (6 atoms): 10 s on 16 vCPUs (AMD EPYC).", "HSE06 band edges of Bi₂Se₃O₁₀, at listed points and over the zone, in our DFT code (30 atoms): 31 s on 16 vCPUs (Intel Xeon).", "HSE06 band edges of Bi₂Se₃O₁₀ over the zone, without and with spin–orbit coupling, each started from r²SCAN, in our DFT code (30 atoms): 659 s on 16 vCPUs (Intel Xeon)."]}